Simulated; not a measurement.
{"material": "R-3m Bi₄Se₃(0001) on R3m GeTe(11-20)", "family": "metals on semiconductors and insulators", "design": {"substrate": "GeTe", "film": "Bi4Se3", "fit": 1}, "method": "One abrupt interface between two stoichiometric slabs in vacuum, at 0 K, with the film strained to the substrate. Indices are on the axes of each space group's standard setting. Each crystal was relaxed beforehand in r²SCAN+rVV10 in VASP. The learned potential PET-MAD ranked its faces and endings, and with D3 chose the arrangement, and but for magnetic metals and some other magnets set the film's thinning and inner displacements and each slab's far face, which DFT holds as they are. r²SCAN+rVV10 in our DFT code (PAW, 480 eV, dipole correction) relaxed up to 6 Å on each side of the interface, and the same atoms of each slab alone, for up to three pairs of endings. The values are those of the pair with the highest work of separation less the cost of its two cuts, which is the potential's less what the bare slabs gain in DFT. Band edges are those of the unstrained bulk crystals in HSE06, plus any spin–orbit shift, lined up by the atoms' potentials in each slab's middle, and followed to the interface along any field there. The spin–orbit shifts of GeTe are HSE06's own, on that build. They're how far the whole zone's edges move, against the mean potential, when the coupling is turned on.", "check_against_measurements": {"summary": "The barriers were compared with published measurements on 249 pairs, whatever face was measured and with a pair's two barriers related by its measured gap, and were 0.45 eV off for electrons and 0.53 for holes (root mean square), with the largest misses on wide gaps. Their differences between two substrates under one metal beat predicting none, though for electrons only narrowly without the gaps of over 5 eV, but those between two metals on one substrate didn't: they were 0.44 eV off against 0.38, though 70% of those measured at 0.2 eV or more had the right sign. The works were compared with those of 62 pairs, mostly from liquid drops on ceramics or glass and then raised by 28% (the median by which the solid metals' calculated surface energies exceed their liquids' measured surface tensions), and were 0.76 J/m² too high on average, most of all on nitrides, SiC and diamond, and their differences were worse than predicting none (1.04 against 0.54 J/m²). The dipole is unchecked. Where two metals' barriers were calculated to differ by 0.65 eV or more, the measured difference was typically a third of that, so a ranking of metals is the calculation's, and may not hold in real contacts. The 25 electron barriers that were calculated at 0.6 eV or less, with 1.5 eV or more for holes, were 0.5 eV too low on average. About a fifth of the library was added after this comparison: most of its magnets, ordered alloys and semimetals, every crystal of over 24 atoms, and those with Pr, Nd or a noble gas. Eleven electron barriers with those metals, seven of them Cr's, were then 0.77 eV off, or 0.43 without Cr on BN, which was 2.2 eV too low. Three more were stopped unfinished.", "properties": {"electron barrier": {"bar": "missed, with an error in a change of substrate of 0.63 eV, against a bar of 0.40 and 1.31 for predicting no change", "least_change_taken_as_resolved": "0.65 eV"}, "hole barrier": {"bar": "missed, with an error in a change of substrate of 0.80 eV, against a bar of 0.40 and 1.71 for predicting no change", "least_change_taken_as_resolved": "0.8 eV"}}, "failed": {"a barrier's change between two metals on one substrate": "an error of 0.44 eV, against a bar of 0.40 and 0.38 for predicting no change", "work of separation": "an error in a change of 1.04 J/m², against a bar of 0.45 and 0.54 for predicting no change"}}, "known_limit": "Against measurements of liquid metals on crystals with a gap, this method's works of separation did worse than predicting no change. They are those of ideal, clean faces, and can be many times the measured ones, above all on diamond, SiC and nitrides. Our DFT code often warns that a k-mesh, which is shifted off Γ, lacks the crystal's symmetry. For 107 bulk crystals with that warning, the HSE06 gaps were within 0.1 eV of VASP's. Its effect on the slabs is untested.", "warnings": ["Nothing tests how far the two crystals would react in time, or whether this interface could be grown. Other faces, endings or oxygen contents can give very different values."], "caution": "Some of these results are doubtful; see the notes after them.", "substrate": {"formula": "GeTe", "space_group": "R3m", "lattice_lengths_A": [4.177, 4.177, 10.751], "face": "(11-20)", "cells_in_the_ending": 1, "outer_planes_before_relaxing": "GeTe, GeTe at 2.1 Å", "on_the_relaxed_bare_face": "each element's outermost atom lies at a depth of 0.0 Å for Te and 0.2 Å for Ge", "hse06_gap_eV": 0.6, "r2scan_rvv10_gap_without_spin_orbit_coupling_eV": 0.55, "spin_orbit_coupling_included": true, "bare_ionisation_energy_eV": 4.68, "bare_electron_affinity_eV": 4.08}, "film": {"formula": "Bi4Se3", "space_group": "R-3m", "lattice_lengths_A": [4.275, 4.275, 40.73], "face": "(0001)", "cells_in_the_ending": 1, "outer_planes_before_relaxing": "Bi, Bi at 1.7 Å", "on_the_relaxed_bare_face": "each element's outermost atom lies at a depth of 0.0 Å for Bi and 4.4 Å for Se", "note": "The lattice lengths are the unstrained crystal's, and the bare levels the strained film's.", "bare_work_function_eV": 4.3}, "fit": "5 cells of Bi₄Se₃(0001) on 3 of GeTe(11-20), with [1-210] along [1-10-1], in 77.8 Å² and 101 atoms; the film is strained by +3.2% and −4.8% in the plane and +1.8% along its normal", "values": {"electron_barrier_eV": 0.46, "hole_barrier_eV": 0.14, "work_of_separation_J_per_m2": 0.39, "shortest_distance_across_A": 3.24, "interface_dipole_eV": -0.24}, "standard_errors": {}, "definitions": {"electron_barrier_eV": "The substrate's conduction edge less the Fermi level.", "hole_barrier_eV": "The Fermi level less the substrate's valence edge.", "work_of_separation_J_per_m2": "The energy to part the interface into two relaxed slabs, with the film still strained.", "shortest_distance_across_A": "The shortest distance between an atom of the substrate and one of the film.", "interface_dipole_eV": "How far joining raises the film's levels against the substrate's, from where a common vacuum level puts them."}, "search": ["the learned potential PET-MAD, with D3's dispersion, relaxed 32 placings of 2 pairs of endings, and has a work of separation of 0.38 J/m² for this one", "GeTe ends, before relaxing and in one cell of its face, in GeTe, GeTe at 2.1 Å", "Bi₄Se₃ ends, before relaxing and in one cell of its face, in Bi, Bi at 1.7 Å"], "other_endings": ["in the same DFT with Bi₄Se₃ ending in Se, Bi at 1.5 Å, which ranks 0.11 J/m² behind: electron barrier 0.69 eV, hole barrier −0.09 eV, dipole +0.17 eV and work of separation 0.28 J/m², with a bare work function of 4.94 eV for Bi₄Se₃ and Se–Ge nearest across (its joined cell's furthest atom, of Ge, moved 0.40 Å; less sure, for charge in r²SCAN's own bands and a negative barrier)"], "bonding": "shortest distance across 3.24 Å (Bi–Ge, the film's atom first); contacts within 1.17 times their covalent radii and 0.7 Å of both atoms' shortest: none", "structure": {"cell_A": [[4.32, 0.0, 0.0], [0.843, 18.006, 0.0], [0.0, 0.0, 50.4]], "symbols": "Ge Te Ge Te Ge Te Ge Te Ge Te Ge Te Ge Te Ge Te Ge Te Ge Te Ge Te Ge Te Ge Te Ge Te Ge Te Ge Te Ge Te Ge Te Ge Te Ge Te Ge Te Ge Te Ge Te Ge Te Ge Te Ge Te Ge Te Ge Te Ge Te Ge Te Ge Te Ge Te Ge Te Se Bi Se Bi Se Bi Bi Se Bi Se Bi Se Bi Bi Se Bi Se Bi Se Bi Bi Se Bi Se Bi Se Bi Bi Se Bi Se Bi Se Bi Bi", "substrate_atoms": 66, "positions_from_the_learned_potential_A": [[4.3, 6.07, 7.91], [4.1, 2.76, 7.64], [2.08, 2.94, 9.52], [2.08, 5.78, 9.72], [4.51, 6.08, 11.99], [4.14, 2.79, 11.91], [2.28, 2.99, 13.97], [2.13, 5.79, 13.97], [4.58, 5.99, 16.06], [4.15, 2.79, 16.06], [2.28, 2.99, 18.15], [2.13, 5.79, 18.15], [4.58, 5.99, 20.24], [4.15, 2.79, 20.24], [2.28, 2.99, 22.33], [2.13, 5.79, 22.33], [4.52, 6.07, 24.34], [4.12, 2.79, 24.41], [2.07, 2.93, 26.67], [2.11, 5.77, 26.63], [4.32, 6.08, 28.49], [4.07, 2.77, 28.57], [4.58, 12.07, 7.91], [4.39, 8.76, 7.64], [2.36, 8.94, 9.52], [2.36, 11.78, 9.72], [4.79, 12.08, 11.99], [4.42, 8.8, 11.91], [2.56, 8.99, 13.97], [2.41, 11.8, 13.97], [4.86, 11.99, 16.06], [4.43, 8.8, 16.06], [2.56, 8.99, 18.15], [2.41, 11.8, 18.15], [4.86, 11.99, 20.24], [4.43, 8.8, 20.24], [2.56, 8.99, 22.33], [2.41, 11.8, 22.33], [4.8, 12.07, 24.34], [4.44, 8.8, 24.39], [2.38, 8.94, 26.68], [2.37, 11.78, 26.59], [4.63, 12.08, 28.45], [4.43, 8.77, 28.55], [4.02, 0.07, 7.91], [4.67, 14.76, 7.64], [2.64, 14.94, 9.52], [2.65, 17.79, 9.72], [4.23, 0.08, 11.99], [4.7, 14.8, 11.91], [2.84, 14.99, 13.97], [2.7, 17.8, 13.97], [5.14, 17.99, 16.06], [4.71, 14.8, 16.06], [2.84, 14.99, 18.15], [2.7, 17.8, 18.15], [5.14, 17.99, 20.24], [4.71, 14.8, 20.24], [2.84, 14.99, 22.33], [2.7, 17.8, 22.33], [4.22, 0.06, 24.34], [4.71, 14.8, 24.39], [2.69, 14.95, 26.71], [2.66, 17.78, 26.57], [4.02, 0.1, 28.43], [4.72, 14.78, 28.63], [0.94, 3.81, 42.76], [3.05, 5.0, 41.28], [0.88, 6.16, 39.36], [1.12, 3.72, 37.53], [3.24, 4.9, 36.01], [1.06, 6.06, 33.44], [1.47, 3.68, 31.61], [3.37, 0.21, 42.76], [1.15, 1.4, 41.28], [3.3, 2.55, 39.36], [3.55, 0.11, 37.53], [1.37, 1.29, 36.01], [3.65, 2.51, 33.38], [3.84, 0.03, 31.69], [2.31, 14.61, 42.76], [4.42, 15.8, 41.28], [2.25, 16.96, 39.36], [2.49, 14.52, 37.53], [4.62, 15.7, 36.01], [2.53, 16.82, 33.4], [2.72, 14.37, 31.66], [4.74, 11.01, 42.76], [2.52, 12.2, 41.28], [4.67, 13.36, 39.36], [0.6, 10.92, 37.53], [2.72, 12.1, 36.02], [4.88, 13.24, 33.44], [0.91, 10.93, 31.52], [2.84, 7.41, 42.76], [0.63, 8.6, 41.28], [2.77, 9.76, 39.36], [3.02, 7.32, 37.53], [0.83, 8.5, 36.0], [3.1, 9.68, 33.22], [3.2, 7.14, 31.62]], "relaxed_positions_A": [[4.3, 6.07, 7.91], [4.1, 2.76, 7.64], [2.08, 2.94, 9.52], [2.08, 5.78, 9.72], [4.51, 6.08, 11.99], [4.14, 2.79, 11.91], [2.28, 2.99, 13.97], [2.13, 5.79, 13.97], [4.58, 5.99, 16.06], [4.15, 2.79, 16.06], [2.28, 2.99, 18.15], [2.13, 5.79, 18.15], [4.58, 5.99, 20.24], [4.15, 2.79, 20.24], [2.28, 2.99, 22.33], [2.13, 5.79, 22.33], [4.52, 6.07, 24.33], [4.11, 2.78, 24.41], [2.05, 2.93, 26.64], [2.09, 5.79, 26.62], [4.31, 6.1, 28.47], [4.03, 2.76, 28.55], [4.58, 12.07, 7.91], [4.39, 8.76, 7.64], [2.36, 8.94, 9.52], [2.36, 11.78, 9.72], [4.79, 12.08, 11.99], [4.42, 8.8, 11.91], [2.56, 8.99, 13.97], [2.41, 11.8, 13.97], [4.86, 11.99, 16.06], [4.43, 8.8, 16.06], [2.56, 8.99, 18.15], [2.41, 11.8, 18.15], [4.86, 11.99, 20.24], [4.43, 8.8, 20.24], [2.56, 8.99, 22.33], [2.41, 11.8, 22.33], [4.8, 12.08, 24.33], [4.43, 8.79, 24.4], [2.36, 8.94, 26.64], [2.35, 11.8, 26.58], [4.6, 12.11, 28.42], [4.4, 8.79, 28.54], [4.02, 0.07, 7.91], [4.67, 14.76, 7.64], [2.64, 14.94, 9.52], [2.65, 17.79, 9.72], [4.23, 0.08, 11.99], [4.7, 14.8, 11.91], [2.84, 14.99, 13.97], [2.7, 17.8, 13.97], [5.14, 17.99, 16.06], [4.71, 14.8, 16.06], [2.84, 14.99, 18.15], [2.7, 17.8, 18.15], [5.14, 17.99, 20.24], [4.71, 14.8, 20.24], [2.84, 14.99, 22.33], [2.7, 17.8, 22.33], [4.21, 0.06, 24.32], [4.7, 14.79, 24.41], [2.67, 14.94, 26.67], [2.64, 17.79, 26.54], [4.0, 0.09, 28.38], [4.71, 14.79, 28.58], [0.95, 3.8, 42.75], [3.05, 4.99, 41.27], [0.88, 6.15, 39.36], [1.12, 3.71, 37.53], [3.23, 4.9, 35.99], [1.06, 6.07, 33.44], [1.47, 3.7, 31.6], [3.37, 0.2, 42.75], [1.15, 1.39, 41.27], [3.3, 2.54, 39.36], [3.55, 0.1, 37.53], [1.35, 1.29, 36.0], [3.64, 2.49, 33.34], [3.84, 0.03, 31.62], [2.32, 14.6, 42.75], [4.42, 15.79, 41.27], [2.25, 16.95, 39.36], [2.49, 14.51, 37.53], [4.61, 15.7, 35.99], [2.53, 16.83, 33.35], [2.71, 14.36, 31.64], [4.74, 11.0, 42.75], [2.52, 12.19, 41.27], [4.67, 13.35, 39.36], [0.6, 10.91, 37.53], [2.71, 12.09, 36.0], [4.88, 13.23, 33.44], [0.95, 10.96, 31.46], [2.84, 7.4, 42.75], [0.63, 8.59, 41.27], [2.78, 9.75, 39.36], [3.02, 7.31, 37.53], [0.82, 8.51, 35.99], [3.13, 9.68, 33.14], [3.2, 7.11, 31.59]], "largest_force_eV_per_A": 0.054}, "notes_on_the_results": {"warnings": ["Bi₄Se₃ has few states at its Fermi level, which its faces, strain or doping can therefore move, and it's calculated without spin–orbit coupling.", "The comparison with measurements had no search of the whole zone, and took every spin–orbit shift from r²SCAN, so it doesn't test how the edges of GeTe are found here."]}, "run_times": ["structure search with the learned potential PET-MAD and D3 (101 atoms): 150 s on 16 vCPUs (AMD EPYC).", "r²SCAN+rVV10 potentials and edges of a bulk crystal in our DFT code (2 atoms): 11 s on 16 vCPUs (AMD EPYC).", "HSE06 band edges of a bulk crystal in our DFT code (2 atoms): 11 s on 16 vCPUs (AMD EPYC).", "r²SCAN+rVV10 relaxation of a slab in our DFT code, 5 runs (35 to 101 atoms): 54 to 304 s each on 16 vCPUs (AMD EPYC).", "r²SCAN+rVV10 single point of a slab in our DFT code, 2 runs (101 atoms): 408 to 450 s each on 60 vCPUs (AMD EPYC, Intel Xeon).", "r²SCAN+rVV10 single point of a slab in our DFT code, 3 runs (35 to 66 atoms): 91 to 319 s each on 16 vCPUs (AMD EPYC).", "HSE06 band edges of GeTe, at listed points and over the zone, in our DFT code (2 atoms): 11 s on 16 vCPUs (AMD EPYC).", "HSE06 band edges of GeTe over the zone, without and with spin–orbit coupling, each started from r²SCAN, in our DFT code (2 atoms): 110 s on 16 vCPUs (Intel Xeon)."]}